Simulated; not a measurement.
{"material": "F-43m ScPtSb(110) on Cmc2₁ ZrGeTe₄(010)", "family": "junctions of semiconductors and insulators", "design": {"substrate": "ZrGeTe4", "film": "ScPtSb", "fit": 1}, "method": "One abrupt interface between two stoichiometric slabs in vacuum, at 0 K, with the film strained to the substrate. Indices are on the axes of each space group's standard setting. Each crystal was relaxed beforehand in r²SCAN+rVV10 in VASP. The learned potential PET-MAD ranked its faces and endings, and with D3 chose the arrangement, and but for magnetic metals and some other magnets set the film's thinning and inner displacements and each slab's far face, which DFT holds as they are. r²SCAN+rVV10 in our DFT code (PAW, 480 eV, dipole correction) relaxed up to 6 Å on each side of the interface, and the same atoms of each slab alone, for up to three pairs of endings. The values are those of the pair with the highest work of separation less the cost of its two cuts, which is the potential's less what the bare slabs gain in DFT. Band edges are those of the unstrained bulk crystals in HSE06, plus any spin–orbit shift from r²SCAN in VASP, lined up by the atoms' potentials in each slab's middle, and followed to the interface along any field there.", "check_against_measurements": {"summary": "The valence offsets were compared with published measurements on 103 pairs, whatever face was measured, and the conduction offsets on 40, many of them derived from measured gaps. They were 0.91 and 0.93 eV off (root mean square). Half of the valence offsets were within 0.38 eV, but 19 missed by over 1 eV, and the worst by 3.9 eV. Sorted afterwards, those with a face that is said to be made neutral by a partly filled plane, or with a warning of a field, did no better than predicting no change, and those with a gap of over 6 eV were about 1.2 eV off. The work and the dipole are unchecked. About a fifth of the library was added after this comparison: most of its magnets, ordered alloys and semimetals, every crystal of over 24 atoms, and those with Pr, Nd or a noble gas.", "properties": {"valence offset": {"bar": "missed, with a mean error in a change of 0.92 eV, against a bar of 0.35 and 1.76 for predicting no change", "least_change_taken_as_resolved": "0.95 eV"}, "conduction offset": {"bar": "missed, with a mean error in a change of 0.70 eV, against a bar of 0.35 and 1.42 for predicting no change", "least_change_taken_as_resolved": "0.95 eV"}}}, "known_limit": "Our DFT code often warns that a k-mesh, which is shifted off Γ, lacks the crystal's symmetry. For 107 bulk crystals with that warning, the HSE06 gaps were within 0.1 eV of VASP's. Its effect on the slabs is untested.", "warnings": ["Spin–orbit coupling may close or invert ZrGeTe₄'s gap, which these edges don't allow for, so they may be out by a few tenths of an eV.", "Nothing tests how far the two crystals would react in time, or whether this interface could be grown. Other faces, endings or oxygen contents can give very different values."], "substrate": {"formula": "ZrGeTe4", "space_group": "Cmc2_1", "lattice_lengths_A": [3.995, 16.255, 11.091], "face": "(010)", "cells_in_the_ending": 1, "outer_planes_before_relaxing": "Te, Te at 1.3 Å, Te at 1.7 Å, Zr at 2.2 Å", "on_the_relaxed_bare_face": "each element's outermost atom lies at a depth of 0.0 Å for Te, 2.2 Å for Zr and 3.4 Å for Ge", "hse06_gap_eV": 0.64, "r2scan_rvv10_gap_without_spin_orbit_coupling_eV": 0.45, "spin_orbit_coupling_included": true, "bare_ionisation_energy_eV": 4.75, "bare_electron_affinity_eV": 4.12}, "film": {"formula": "ScPtSb", "space_group": "F-43m", "lattice_lengths_A": [6.338, 6.338, 6.338], "face": "(110)", "cells_in_the_ending": 1, "outer_planes_before_relaxing": "ScPtSb, ScPtSb at 2.2 Å", "on_the_relaxed_bare_face": "each element's outermost atom lies at a depth of 0.0 Å for Sb, 0.3 Å for Sc and 0.4 Å for Pt", "note": "The lattice lengths are the unstrained crystal's, and the bare levels the strained film's.", "hse06_gap_eV": 0.78, "r2scan_rvv10_gap_without_spin_orbit_coupling_eV": 0.75, "spin_orbit_coupling_included": true, "bare_ionisation_energy_eV": 4.05, "bare_electron_affinity_eV": 3.27}, "fit": "3 cells of ScPtSb(110) on 2 of ZrGeTe₄(010), with [1-1-2] along [100], in 88.6 Å² and 162 atoms; the film is strained by +2.9% and +1.0% in the plane and −1.5% along its normal", "values": {"valence_offset_eV": 0.28, "conduction_offset_eV": 0.42, "work_of_separation_J_per_m2": 0.61, "shortest_distance_across_A": 2.56, "interface_dipole_eV": -0.42, "alignment": "staggered (type II), with the lower conduction edge in ZrGeTe₄ and the higher valence edge in ScPtSb"}, "standard_errors": {}, "definitions": {"valence_offset_eV": "The film's valence edge less the substrate's.", "conduction_offset_eV": "The film's conduction edge less the substrate's.", "work_of_separation_J_per_m2": "The energy to part the interface into two relaxed slabs, with the film still strained.", "shortest_distance_across_A": "The shortest distance between an atom of the substrate and one of the film.", "interface_dipole_eV": "How far joining raises the film's levels against the substrate's, from where a common vacuum level puts them."}, "search": ["the learned potential PET-MAD, with D3's dispersion, relaxed 32 placings, and has a work of separation of 0.68 J/m² for this one", "ZrGeTe₄ ends, before relaxing and in one cell of its face, in Te, Te at 1.3 Å, Te at 1.7 Å, Zr at 2.2 Å", "ScPtSb ends, before relaxing and in one cell of its face, in ScPtSb, ScPtSb at 2.2 Å"], "other_endings": [], "bonding": "shortest distance across 2.56 Å (Pt–Te, the film's atom first); contacts within 1.17 times their covalent radii and 0.7 Å of both atoms' shortest: Pt–Te 1.1 per nm² at 2.56 Å, Sb–Te 1.1 per nm² at 2.86 Å, Sc–Te 2.3 per nm² at 2.89–3.19 Å", "structure": {"cell_A": [[7.99, 0.0, 0.0], [0.0, 11.091, 0.0], [0.0, 0.0, 60.48]], "symbols": "Te Te Te Zr Te Ge Ge Te Zr Te Te Te Te Te Te Zr Te Ge Ge Te Zr Te Te Te Te Te Te Zr Te Ge Ge Te Zr Te Te Te Te Te Te Zr Te Ge Ge Te Zr Te Te Te Te Te Te Zr Te Ge Ge Te Zr Te Te Te Te Te Te Zr Te Ge Ge Te Zr Te Te Te Sc Pt Sb Sc Pt Sb Sc Pt Sb Sc Pt Sb Sc Pt Sb Sc Pt Sb Sc Pt Sb Sc Pt Sb Sc Pt Sb Sc Pt Sb Sc Pt Sb Sc Pt Sb Sc Pt Sb Sc Pt Sb Sc Pt Sb Sc Pt Sb Sc Pt Sb Sc Pt Sb Sc Pt Sb Sc Pt Sb Sc Pt Sb Sc Pt Sb Sc Pt Sb Sc Pt Sb Sc Pt Sb Sc Pt Sb Sc Pt Sb Sc Pt Sb Sc Pt Sb Sc Pt Sb", "substrate_atoms": 72, "positions_from_the_learned_potential_A": [[4.0, 10.73, 7.38], [4.0, 2.08, 8.61], [1.99, 8.04, 8.97], [2.0, 0.02, 9.5], [2.0, 4.7, 10.62], [3.99, 7.69, 10.73], [2.0, 2.13, 11.42], [4.0, 10.26, 11.53], [4.0, 5.55, 12.64], [4.0, 2.52, 13.16], [2.0, 7.61, 13.49], [2.0, 5.22, 14.83], [2.0, 10.76, 15.42], [2.0, 2.07, 16.75], [0.0, 8.07, 17.08], [4.0, 0.01, 17.6], [0.0, 4.7, 18.74], [2.0, 7.66, 18.83], [0.0, 2.12, 19.54], [2.0, 10.24, 19.64], [2.0, 5.55, 20.77], [2.0, 2.52, 21.29], [4.0, 7.61, 21.62], [4.0, 5.22, 22.95], [4.0, 10.76, 23.55], [4.0, 2.07, 24.88], [2.0, 8.07, 25.21], [1.99, 11.08, 25.7], [1.94, 4.67, 26.81], [3.96, 7.69, 26.98], [1.98, 2.1, 27.57], [4.01, 10.25, 27.74], [3.83, 5.55, 28.85], [4.0, 2.41, 29.33], [2.01, 7.67, 29.61], [1.94, 4.52, 31.09], [0.01, 10.73, 7.38], [0.0, 2.08, 8.61], [5.99, 8.04, 8.97], [5.99, 0.02, 9.5], [5.99, 4.7, 10.62], [7.99, 7.69, 10.73], [5.99, 2.13, 11.42], [0.0, 10.26, 11.53], [7.99, 5.55, 12.64], [7.99, 2.52, 13.16], [5.99, 7.61, 13.49], [5.99, 5.22, 14.83], [5.99, 10.76, 15.42], [5.99, 2.07, 16.75], [4.0, 8.07, 17.08], [7.99, 0.01, 17.6], [4.0, 4.7, 18.74], [5.99, 7.66, 18.83], [4.0, 2.12, 19.54], [5.99, 10.24, 19.64], [5.99, 5.55, 20.77], [5.99, 2.52, 21.29], [7.99, 7.61, 21.62], [7.99, 5.22, 22.95], [7.99, 10.76, 23.55], [7.99, 2.07, 24.88], [5.99, 8.07, 25.21], [6.0, 11.09, 25.69], [5.98, 4.78, 26.91], [0.04, 7.71, 26.99], [5.98, 2.16, 27.55], [7.98, 10.27, 27.75], [0.11, 5.61, 28.92], [7.98, 2.45, 29.37], [5.95, 7.66, 29.84], [5.93, 5.01, 30.78], [6.76, 0.34, 52.82], [4.13, 1.29, 52.74], [4.16, 9.6, 53.1], [2.82, 0.39, 50.75], [0.17, 1.33, 50.73], [5.56, 2.27, 50.71], [6.84, 0.41, 48.52], [4.18, 1.34, 48.52], [4.21, 9.66, 48.52], [2.84, 0.41, 46.31], [0.19, 1.34, 46.32], [5.54, 2.27, 46.31], [6.84, 0.41, 44.11], [4.18, 1.34, 44.11], [4.21, 9.66, 44.11], [2.84, 0.41, 41.9], [0.19, 1.34, 41.9], [5.54, 2.27, 41.9], [6.84, 0.41, 39.69], [4.18, 1.34, 39.69], [4.21, 9.66, 39.69], [2.83, 0.39, 37.52], [0.19, 1.34, 37.48], [5.54, 2.25, 37.5], [6.82, 0.39, 35.28], [4.14, 1.29, 35.31], [4.25, 9.65, 35.26], [2.79, 0.4, 33.11], [0.13, 1.27, 33.26], [5.47, 2.15, 33.01], [1.43, 7.74, 52.82], [6.79, 8.68, 52.74], [6.82, 5.9, 53.1], [5.48, 7.79, 50.75], [2.84, 8.72, 50.73], [0.23, 9.66, 50.71], [1.51, 7.8, 48.52], [6.85, 8.73, 48.52], [6.87, 5.96, 48.52], [5.5, 7.8, 46.31], [2.85, 8.73, 46.32], [0.22, 9.66, 46.31], [1.51, 7.8, 44.11], [6.85, 8.73, 44.11], [6.87, 5.96, 44.11], [5.5, 7.8, 41.9], [2.85, 8.73, 41.9], [0.22, 9.66, 41.9], [1.51, 7.8, 39.69], [6.85, 8.73, 39.69], [6.87, 5.96, 39.69], [5.5, 7.81, 37.5], [2.86, 8.73, 37.47], [0.2, 9.65, 37.48], [1.47, 7.85, 35.26], [6.84, 8.73, 35.25], [6.88, 5.99, 35.33], [5.59, 7.86, 32.97], [2.85, 8.75, 33.2], [0.2, 9.62, 32.89], [4.1, 4.04, 52.82], [1.47, 4.98, 52.74], [1.49, 2.21, 53.1], [0.15, 4.09, 50.75], [5.5, 5.02, 50.73], [2.89, 5.97, 50.71], [4.17, 4.11, 48.52], [1.52, 5.03, 48.52], [1.55, 2.27, 48.52], [0.18, 4.11, 46.31], [5.51, 5.03, 46.32], [2.88, 5.96, 46.31], [4.17, 4.11, 44.11], [1.52, 5.03, 44.11], [1.55, 2.27, 44.11], [0.18, 4.11, 41.9], [5.51, 5.03, 41.9], [2.88, 5.96, 41.9], [4.17, 4.11, 39.69], [1.52, 5.03, 39.69], [1.55, 2.27, 39.69], [0.17, 4.1, 37.51], [5.52, 5.03, 37.51], [2.87, 5.96, 37.48], [4.16, 4.04, 35.36], [1.49, 5.03, 35.27], [1.56, 2.26, 35.29], [0.06, 3.98, 33.2], [5.51, 5.02, 33.32], [2.99, 6.07, 33.27]], "relaxed_positions_A": [[4.0, 10.73, 7.38], [4.0, 2.08, 8.61], [1.99, 8.04, 8.97], [2.0, 0.02, 9.5], [2.0, 4.7, 10.62], [3.99, 7.69, 10.73], [2.0, 2.13, 11.42], [4.0, 10.26, 11.53], [4.0, 5.55, 12.64], [4.0, 2.52, 13.16], [2.0, 7.61, 13.49], [2.0, 5.22, 14.83], [2.0, 10.76, 15.42], [2.0, 2.07, 16.75], [0.0, 8.07, 17.08], [4.0, 0.01, 17.6], [0.0, 4.7, 18.74], [2.0, 7.66, 18.83], [0.0, 2.12, 19.54], [2.0, 10.24, 19.64], [2.0, 5.55, 20.77], [2.0, 2.52, 21.29], [4.0, 7.61, 21.62], [4.0, 5.22, 22.95], [4.0, 10.76, 23.55], [4.0, 2.07, 24.88], [2.0, 8.07, 25.21], [1.99, 11.08, 25.72], [1.94, 4.68, 26.86], [3.96, 7.69, 26.98], [1.98, 2.09, 27.61], [4.01, 10.25, 27.74], [3.85, 5.55, 28.89], [3.99, 2.42, 29.35], [2.02, 7.68, 29.6], [1.95, 4.51, 31.13], [0.01, 10.73, 7.38], [0.0, 2.08, 8.61], [5.99, 8.04, 8.97], [5.99, 0.02, 9.5], [5.99, 4.7, 10.62], [7.99, 7.69, 10.73], [5.99, 2.13, 11.42], [0.0, 10.26, 11.53], [7.99, 5.55, 12.64], [7.99, 2.52, 13.16], [5.99, 7.61, 13.49], [5.99, 5.22, 14.83], [5.99, 10.76, 15.42], [5.99, 2.07, 16.75], [4.0, 8.07, 17.08], [7.99, 0.01, 17.6], [4.0, 4.7, 18.74], [5.99, 7.66, 18.83], [4.0, 2.12, 19.54], [5.99, 10.24, 19.64], [5.99, 5.55, 20.77], [5.99, 2.52, 21.29], [7.99, 7.61, 21.62], [7.99, 5.22, 22.95], [7.99, 10.76, 23.55], [7.99, 2.07, 24.88], [5.99, 8.07, 25.21], [6.0, 11.09, 25.7], [5.99, 4.76, 26.96], [0.03, 7.7, 27.0], [5.99, 2.13, 27.59], [7.98, 10.26, 27.75], [0.11, 5.59, 28.97], [7.97, 2.41, 29.42], [5.96, 7.68, 29.83], [5.93, 5.06, 30.87], [6.77, 0.35, 52.87], [4.13, 1.29, 52.79], [4.16, 9.6, 53.16], [2.82, 0.4, 50.8], [0.18, 1.33, 50.78], [5.56, 2.27, 50.77], [6.84, 0.41, 48.58], [4.19, 1.34, 48.58], [4.21, 9.66, 48.58], [2.85, 0.41, 46.37], [0.19, 1.34, 46.37], [5.55, 2.27, 46.37], [6.84, 0.41, 44.16], [4.19, 1.34, 44.16], [4.21, 9.66, 44.16], [2.85, 0.41, 41.96], [0.19, 1.34, 41.96], [5.55, 2.27, 41.95], [6.84, 0.41, 39.75], [4.19, 1.34, 39.75], [4.21, 9.66, 39.75], [2.83, 0.39, 37.55], [0.2, 1.34, 37.55], [5.54, 2.25, 37.55], [6.84, 0.4, 35.32], [4.14, 1.29, 35.38], [4.25, 9.66, 35.31], [2.8, 0.42, 33.17], [0.18, 1.3, 33.34], [5.46, 2.14, 33.07], [1.44, 7.74, 52.87], [6.8, 8.68, 52.79], [6.82, 5.91, 53.16], [5.48, 7.79, 50.8], [2.84, 8.72, 50.78], [0.23, 9.67, 50.77], [1.51, 7.81, 48.58], [6.85, 8.73, 48.58], [6.88, 5.96, 48.58], [5.51, 7.81, 46.37], [2.86, 8.73, 46.37], [0.22, 9.66, 46.37], [1.51, 7.81, 44.16], [6.85, 8.73, 44.16], [6.88, 5.96, 44.16], [5.51, 7.81, 41.96], [2.86, 8.73, 41.96], [0.22, 9.66, 41.95], [1.51, 7.81, 39.75], [6.85, 8.73, 39.75], [6.88, 5.96, 39.75], [5.5, 7.81, 37.54], [2.86, 8.74, 37.53], [0.21, 9.66, 37.54], [1.47, 7.85, 35.3], [6.83, 8.72, 35.32], [6.89, 5.99, 35.41], [5.63, 7.84, 33.01], [2.86, 8.77, 33.27], [0.19, 9.62, 32.95], [4.1, 4.04, 52.87], [1.47, 4.99, 52.79], [1.5, 2.21, 53.16], [0.16, 4.09, 50.8], [5.5, 5.02, 50.78], [2.9, 5.97, 50.77], [4.18, 4.11, 48.58], [1.52, 5.03, 48.58], [1.55, 2.27, 48.58], [0.18, 4.11, 46.37], [5.52, 5.03, 46.37], [2.88, 5.96, 46.37], [4.18, 4.11, 44.16], [1.52, 5.03, 44.16], [1.55, 2.27, 44.16], [0.18, 4.11, 41.96], [5.52, 5.03, 41.96], [2.88, 5.96, 41.95], [4.18, 4.11, 39.75], [1.52, 5.03, 39.75], [1.55, 2.27, 39.75], [0.17, 4.1, 37.56], [5.52, 5.03, 37.58], [2.87, 5.97, 37.54], [4.16, 4.06, 35.41], [1.49, 5.03, 35.35], [1.57, 2.28, 35.36], [0.05, 4.01, 33.25], [5.52, 5.05, 33.4], [2.99, 6.05, 33.3]], "largest_force_eV_per_A": 0.029}, "run_times": ["structure search with the learned potential PET-MAD and D3 (162 atoms): 336 s on 16 vCPUs (AMD EPYC).", "r²SCAN+rVV10 potentials and edges of a bulk crystal in our DFT code, 2 runs (3 to 12 atoms): 5 to 12 s each on 16 vCPUs (AMD EPYC).", "HSE06 band edges of a bulk crystal in our DFT code, 2 runs (3 to 12 atoms): 10 to 29 s each on 16 vCPUs (AMD EPYC).", "r²SCAN+rVV10 relaxation of a slab in our DFT code, 3 runs (72 to 162 atoms): 98 to 425 s each on 16 vCPUs (AMD EPYC, Intel Xeon).", "r²SCAN+rVV10 single point of a slab in our DFT code, 3 runs (72 to 162 atoms): 168 to 311 s each on 16 vCPUs (AMD EPYC, Intel Xeon)."]}